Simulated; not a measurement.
{"series": "Wet etching of B(OH)₂–OSi(OH)₃ by H₃O⁺ (hydrolysis)", "what_changes": "the number of explicit waters", "about": "These values are gathered from the members' own records, and the series may have further members that aren't given here. A pair of members is compared in the methods that have both. The methods disagree on it if two put it in opposite orders, each by more than any stated margin, and it's otherwise too close to tell if one is within that margin. Signs are counted likewise. A percentage is null where the mean size is within the margin. Agreement between methods doesn't show that they're right.", "quantities": [{"quantity": "the free-energy barrier at 25 °C, in kJ/mol, as the largest rise from the separate reactants, their complex or an intermediate", "methods_and_checks": ["Each cluster is a free molecule, whose name gives the bond that breaks after a dash, or as atoms 1 and 2 of its SMILES, and one step's rate isn't a film's etch rate. The functionals' values are def2-TZVPD single points by PySCF 2.15.1, in SMD water unless another continuum is named, on B3LYP-D4's structures, which a learned potential proposed, and with B3LYP-D4's vibrations. Any CCSD(T) is Psi4 1.11's DLPNO, with MP2's correction to the basis limit and ωB97M-V's solvation. The separate reactants are the cluster alone, and the etchant with its waters, each at 1 mol/L but for water, which is pure. Every method's barrier is along the path whose top is the lowest found by ωB97M-V, though it may start from a minimum beside that path, and every method's highest free energy is on that same path, which needn't be the lowest by the other methods. These calculations missed their check against measurements. ωB97M-V's barriers are 13 kJ/mol (17%) off on average for molecules in water, and order 49 of 53 clearly different pairs rightly, but its differences are about as far off as the measured ones are large. Against films' etch rates it's 27 kJ/mol (30%) off for Si, Ge and their compounds, and 44 (54%) too low for metals' oxides. It orders only 24 of 35 clear pairs of films rightly, and wrongly makes nitride faster than silica in dilute HF, and Ge slower than Si in H₂O₂.", {"for": ["no further water molecules", "1 further water molecule"], "about": "The continuum alone hydrates a small ion too weakly, so with few waters the separate reactants lie too high, by tens of kJ/mol where there are none, and the levels above them are too low. The barrier can still be much higher, with so little water to carry a proton or hydrate the group that leaves."}, "Water's own path also runs in such a bath, so a barrier above water's doesn't mean that this etchant slows the step.", {"for": ["2 further water molecules", "3 further water molecules", "4 further water molecules", "6 further water molecules"], "about": "H₃O⁺ has to stay beside the bond, and one of its own few waters attacks, so its barrier is probably higher than in a bath. "}], "members": [{"member": "no further water molecules", "note": "Associative.", "ωB97M-V": 76.5, "PBE0-D3(BJ)": 87.2, "r²SCAN-D4": 83.5, "LC-ωPBE-D3(BJ)": 81.1, "CCSD(T)": 80.1, "ωB97M-V in C-PCM": 73.1}, {"member": "1 further water molecule", "note": "Associative.", "ωB97M-V": 73.6, "PBE0-D3(BJ)": 72.7, "r²SCAN-D4": 72.3, "LC-ωPBE-D3(BJ)": 74.2, "CCSD(T)": 79.4, "ωB97M-V in C-PCM": 69.2}, {"member": "2 further water molecules", "note": "Associative. Its record lists a doubt.", "PBE0-D3(BJ)": 62.5, "r²SCAN-D4": 60.2, "LC-ωPBE-D3(BJ)": 63.3, "CCSD(T)": 73.2, "ωB97M-V in C-PCM": 65.5}, {"member": "3 further water molecules", "note": "Associative.", "PBE0-D3(BJ)": 73.6, "r²SCAN-D4": 69.9, "LC-ωPBE-D3(BJ)": 78.1, "CCSD(T)": 83.1, "ωB97M-V in C-PCM": 77.6}, {"member": "4 further water molecules", "note": "Associative.", "PBE0-D3(BJ)": 61.0, "r²SCAN-D4": 56.6, "LC-ωPBE-D3(BJ)": 65.8, "ωB97M-V in C-PCM": 71.4}, {"member": "6 further water molecules", "note": "Associative.", "PBE0-D3(BJ)": 53.4, "r²SCAN-D4": 47.4, "LC-ωPBE-D3(BJ)": 58.3, "ωB97M-V in C-PCM": 64.7}]}, {"quantity": "the path's highest free energy above the separate reactants at 25 °C, in kJ/mol", "methods_and_checks": ["Each cluster is a free molecule, whose name gives the bond that breaks after a dash, or as atoms 1 and 2 of its SMILES, and one step's rate isn't a film's etch rate. The functionals' values are def2-TZVPD single points by PySCF 2.15.1, in SMD water unless another continuum is named, on B3LYP-D4's structures, which a learned potential proposed, and with B3LYP-D4's vibrations. Any CCSD(T) is Psi4 1.11's DLPNO, with MP2's correction to the basis limit and ωB97M-V's solvation. The separate reactants are the cluster alone, and the etchant with its waters, each at 1 mol/L but for water, which is pure. Every method's barrier is along the path whose top is the lowest found by ωB97M-V, though it may start from a minimum beside that path, and every method's highest free energy is on that same path, which needn't be the lowest by the other methods. These calculations missed their check against measurements. ωB97M-V's barriers are 13 kJ/mol (17%) off on average for molecules in water, and order 49 of 53 clearly different pairs rightly, but its differences are about as far off as the measured ones are large. Against films' etch rates it's 27 kJ/mol (30%) off for Si, Ge and their compounds, and 44 (54%) too low for metals' oxides. It orders only 24 of 35 clear pairs of films rightly, and wrongly makes nitride faster than silica in dilute HF, and Ge slower than Si in H₂O₂.", {"for": ["no further water molecules", "1 further water molecule"], "about": "The continuum alone hydrates a small ion too weakly, so with few waters the separate reactants lie too high, by tens of kJ/mol where there are none, and the levels above them are too low. The barrier can still be much higher, with so little water to carry a proton or hydrate the group that leaves."}, "Water's own path also runs in such a bath, so a barrier above water's doesn't mean that this etchant slows the step.", {"for": ["2 further water molecules", "3 further water molecules", "4 further water molecules", "6 further water molecules"], "about": "H₃O⁺ has to stay beside the bond, and one of its own few waters attacks, so its barrier is probably higher than in a bath. "}], "members": [{"member": "no further water molecules", "ωB97M-V": 67.9, "PBE0-D3(BJ)": 68.4, "r²SCAN-D4": 67.6, "LC-ωPBE-D3(BJ)": 69.4, "CCSD(T)": 74.3, "ωB97M-V in C-PCM": 50.0}, {"member": "1 further water molecule", "ωB97M-V": 73.6, "PBE0-D3(BJ)": 72.7, "r²SCAN-D4": 72.3, "LC-ωPBE-D3(BJ)": 74.2, "CCSD(T)": 79.4, "ωB97M-V in C-PCM": 69.2}, {"member": "2 further water molecules", "PBE0-D3(BJ)": 62.5, "r²SCAN-D4": 60.2, "LC-ωPBE-D3(BJ)": 63.3, "CCSD(T)": 73.2, "ωB97M-V in C-PCM": 65.5}, {"member": "3 further water molecules", "PBE0-D3(BJ)": 73.6, "r²SCAN-D4": 69.9, "LC-ωPBE-D3(BJ)": 78.1, "CCSD(T)": 83.1, "ωB97M-V in C-PCM": 77.6}, {"member": "4 further water molecules", "PBE0-D3(BJ)": 61.0, "r²SCAN-D4": 56.6, "LC-ωPBE-D3(BJ)": 65.8, "ωB97M-V in C-PCM": 71.4}, {"member": "6 further water molecules", "PBE0-D3(BJ)": 53.4, "r²SCAN-D4": 47.4, "LC-ωPBE-D3(BJ)": 58.3, "ωB97M-V in C-PCM": 64.7}]}]}